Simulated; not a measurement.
{"series": "Ordered monolayers: R–OH → RO* + H*; bare hexagonal La₂O₃(0001); 3.74 molecules per nm²", "what_changes": "the tail", "about": "These values are gathered from the members' own records, and the series may have further members that aren't given here. A pair of members is compared in the methods that have both. The methods disagree on it if two put it in opposite orders, each by more than any stated margin, and it's otherwise too close to tell if one is within that margin. Signs are counted likewise. A percentage is null where the mean size is within the margin. Agreement between methods doesn't show that they're right.", "quantities": [{"quantity": "the energy of the equation, per molecule, in eV", "methods_and_checks": ["Plane-wave PAW DFT in VASP 6.6.1, at 0 K with no vibrations. rev-vdW-DF2 relaxed the structures, and r²SCAN+rVV10, optB88-vdW and BEEF-vdW are single points on those. These calculations missed our marks against measured monolayers, as their changes of work function are off by 69 to 87%, mostly too negative, and their energies are unchecked. A second, harder search of 55 random layers found a packing over 0.1 eV lower for 3 of them, by up to 0.3 eV (16%). It moved their changes of work function, which depend strongly on the packing, by about 0.14 eV (12%) on average, and by up to 1.6 eV."], "members": [{"member": "R = butyl", "note": "One of the face's O has moved by 1.1 Å under the layer, and the values include that change of the face.", "rev-vdW-DF2": -1.43, "r²SCAN+rVV10": -1.63, "optB88-vdW": -1.61, "BEEF-vdW": -1.07}, {"member": "R = phenyl", "note": "One of the face's O has moved by 1.0 Å under the layer, and the values include that change of the face.", "rev-vdW-DF2": -1.79, "r²SCAN+rVV10": -2.02, "optB88-vdW": -1.98, "BEEF-vdW": -1.44}, {"member": "R = octyl", "note": "One of the face's O has moved by 1.1 Å under the layer, and the values include that change of the face.", "rev-vdW-DF2": -1.76, "r²SCAN+rVV10": -1.99, "optB88-vdW": -2.09, "BEEF-vdW": -1.27}, {"member": "R = 1H,1H,2H,2H-perfluorodecyl", "note": "One of the face's O has moved by 2.5 Å under the layer, and the values include that change of the face.", "rev-vdW-DF2": -1.81, "r²SCAN+rVV10": -2.21, "optB88-vdW": -2.43, "BEEF-vdW": -1.77}, {"member": "R = dodecyl", "note": "One of the face's O has moved by 1.1 Å under the layer, and the values include that change of the face.", "rev-vdW-DF2": -2.11, "r²SCAN+rVV10": -2.35, "optB88-vdW": -2.58, "BEEF-vdW": -1.54}, {"member": "R = octadecyl", "note": "One of the face's O has moved by 1.1 Å under the layer, and the values include that change of the face.", "rev-vdW-DF2": -2.65, "r²SCAN+rVV10": -2.88, "optB88-vdW": -3.33, "BEEF-vdW": -1.93}], "agreement": {"margin": 0.1, "all methods": {"on_each_member's_sign": {"agree": 6, "disagree": 0}, "on_each_pair's_order": {"agree": 10, "disagree": 2, "too_close_to_tell": 3}}, "r²SCAN+rVV10 against rev-vdW-DF2": {"on_each_member's_sign": {"agree": 6, "disagree": 0}, "on_each_pair's_order": {"agree": 12, "disagree": 0, "too_close_to_tell": 3}, "mean_difference": -0.255, "mean_absolute_difference_as_percent_of_the_mean_size": 13.2, "mean_absolute_difference_in_changes_between_members_as_percent_of_their_mean_size": 14.4}, "optB88-vdW against rev-vdW-DF2": {"on_each_member's_sign": {"agree": 6, "disagree": 0}, "on_each_pair's_order": {"agree": 12, "disagree": 0, "too_close_to_tell": 3}, "mean_difference": -0.412, "mean_absolute_difference_as_percent_of_the_mean_size": 21.4, "mean_absolute_difference_in_changes_between_members_as_percent_of_their_mean_size": 54.8}, "BEEF-vdW against rev-vdW-DF2": {"on_each_member's_sign": {"agree": 6, "disagree": 0}, "on_each_pair's_order": {"agree": 10, "disagree": 1, "too_close_to_tell": 4}, "mean_difference": 0.422, "mean_absolute_difference_as_percent_of_the_mean_size": 21.9, "mean_absolute_difference_in_changes_between_members_as_percent_of_their_mean_size": 58.4}}}, {"quantity": "the change of work function, in eV", "methods_and_checks": ["Plane-wave PAW DFT in VASP 6.6.1, at 0 K with no vibrations. rev-vdW-DF2 relaxed the structures, and r²SCAN+rVV10, optB88-vdW and BEEF-vdW are single points on those. These calculations missed our marks against measured monolayers, as their changes of work function are off by 69 to 87%, mostly too negative, and their energies are unchecked. A second, harder search of 55 random layers found a packing over 0.1 eV lower for 3 of them, by up to 0.3 eV (16%). It moved their changes of work function, which depend strongly on the packing, by about 0.14 eV (12%) on average, and by up to 1.6 eV."], "members": [{"member": "R = butyl", "note": "One of the face's O has moved by 1.1 Å under the layer, and the values include that change of the face.", "rev-vdW-DF2": -1.27, "r²SCAN+rVV10": -1.21, "optB88-vdW": -1.26, "BEEF-vdW": -1.16}, {"member": "R = phenyl", "note": "One of the face's O has moved by 1.0 Å under the layer, and the values include that change of the face.", "rev-vdW-DF2": -0.73, "r²SCAN+rVV10": -0.66, "optB88-vdW": -0.72, "BEEF-vdW": -0.6}, {"member": "R = octyl", "note": "One of the face's O has moved by 1.1 Å under the layer, and the values include that change of the face.", "rev-vdW-DF2": -1.32, "r²SCAN+rVV10": -1.26, "optB88-vdW": -1.31, "BEEF-vdW": -1.22}, {"member": "R = 1H,1H,2H,2H-perfluorodecyl", "note": "One of the face's O has moved by 2.5 Å under the layer, and the values include that change of the face.", "rev-vdW-DF2": 0.58, "r²SCAN+rVV10": 0.68, "optB88-vdW": 0.6, "BEEF-vdW": 0.71}, {"member": "R = dodecyl", "note": "One of the face's O has moved by 1.1 Å under the layer, and the values include that change of the face.", "rev-vdW-DF2": -1.32, "r²SCAN+rVV10": -1.25, "optB88-vdW": -1.31, "BEEF-vdW": -1.21}, {"member": "R = octadecyl", "note": "One of the face's O has moved by 1.1 Å under the layer, and the values include that change of the face.", "rev-vdW-DF2": -1.32, "r²SCAN+rVV10": -1.25, "optB88-vdW": -1.31, "BEEF-vdW": -1.21}], "agreement": {"margin": 0.3, "all methods": {"on_each_member's_sign": {"agree": 6, "disagree": 0}, "on_each_pair's_order": {"agree": 9, "disagree": 0, "too_close_to_tell": 6}}, "r²SCAN+rVV10 against rev-vdW-DF2": {"on_each_member's_sign": {"agree": 6, "disagree": 0}, "on_each_pair's_order": {"agree": 9, "disagree": 0, "too_close_to_tell": 6}, "mean_difference": 0.0717, "mean_absolute_difference_as_percent_of_the_mean_size": 6.6, "mean_absolute_difference_in_changes_between_members_as_percent_of_their_mean_size": 2.0}, "optB88-vdW against rev-vdW-DF2": {"on_each_member's_sign": {"agree": 6, "disagree": 0}, "on_each_pair's_order": {"agree": 9, "disagree": 0, "too_close_to_tell": 6}, "mean_difference": 0.0117, "mean_absolute_difference_as_percent_of_the_mean_size": 1.1, "mean_absolute_difference_in_changes_between_members_as_percent_of_their_mean_size": 0.4}, "BEEF-vdW against rev-vdW-DF2": {"on_each_member's_sign": {"agree": 6, "disagree": 0}, "on_each_pair's_order": {"agree": 9, "disagree": 0, "too_close_to_tell": 6}, "mean_difference": 0.115, "mean_absolute_difference_as_percent_of_the_mean_size": 10.6, "mean_absolute_difference_in_changes_between_members_as_percent_of_their_mean_size": 1.9}}}]}